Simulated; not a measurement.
{"formula": "Mg2MnRh3", "space_group": "Cmmm", "property": "plasma frequency and Fermi velocity", "method": {"name": "r²SCAN", "program": "The DFT code and BoltzTraP2 26.3.1", "known_error": "In our tests on 28 metals, its plasma frequencies missed the measured ones by 13% in the median and were mostly too high, most of all in the magnets Fe and FeSn, at 1.7 and 2.6 times the measured."}, "notes": ["BoltzTraP2 interpolated the bands from 5494 irreducible k-points. The sums over the Fermi surface are at 300 K, without spin–orbit coupling. The plasma frequency is Drude's, unscreened. All electrons are taken to have one mean free path λ, which isn't calculated. Correlations that make electrons heavier are left out.", "These are the figures of the magnetic order that is given, and can change much with that order.", "The remaining notes are on the crystal's structure and ground state.", "r²SCAN can give a metal moments that are too large, or that the real one lacks, and can choose the wrong order."], "values": {"plasma_frequency_eV": 3.18, "rms_fermi_velocity_1e5_m_per_s": 3.43, "resistivity_times_mean_free_path_1e-16_ohm_m2": 18.9, "lowest_plasma_frequency_eV": 2.92, "highest_plasma_frequency_eV": 3.53, "resistivity_times_mean_free_path_along_best_axis_1e-16_ohm_m2": 15.5, "resistivity_times_mean_free_path_along_worst_axis_1e-16_ohm_m2": 23.5}, "structure": {"cell": {"a": 4.34, "b": 13.004, "c": 6.117}, "sites": [["Mg", "2a", 0, 0, 0], ["Mg", "2d", 0, 0, 0.5], ["Mg", "4i", 0, 0.3338, 0], ["Mn", "4j", 0, 0.3339, 0.5], ["Rh", "4l", 0, 0.5, 0.2572], ["Rh", "8n", 0, 0.1692, 0.2577]], "relaxed_in": "r²SCAN", "starting_structure": "a guess, made by putting other elements into another crystal's structure, and relaxing or resizing it with learned potentials"}, "ground_state": {"method": "r²SCAN", "program": "dft", "energy_above_hull_meV_per_atom": 0, "magnetic_order": "antiferromagnetic"}, "notes_on_the_results": {"notes": ["The plasma frequency is 3.53 eV along a, 3.06 along b and 2.92 along c, with a root mean square of 3.18. On their own k-mesh, these sums have 0.47 states per eV and atom at the Fermi level.", "The resistivity times λ is 15.5 × 10⁻¹⁶ Ω m² along a, 19.5 along b and 23.5 along c, with a harmonic mean of 18.9."]}, "run_times": {"this_property": ["r²SCAN single point with band energies, 46 runs (24 atoms, 288 k-points, spin-polarised): from 45 s (bands at 44 k-points) to 2.1 min (bands at 261 k-points) on 16 vCPUs (AMD EPYC), summing to 75 min.", "BoltzTraP2, band interpolation and Boltzmann transport, 5 runs (24 atoms): from 3 s (24 bands, 44 irreducible k-points) to 41 s (28 bands, 2,106 irreducible k-points) on 4 vCPUs (AMD EPYC), summing to 65 s.", "BoltzTraP2, band interpolation and Boltzmann transport (24 atoms, 28 bands, 5,494 irreducible k-points): 3.2 min on 32 vCPUs (AMD EPYC).", "Together these used 22 vCPU-hours."]}}